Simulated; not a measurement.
{"property": "how strain changes a point defect's energies", "host": "α-Al2O3", "formula": "Al2O3", "defect": "an interstitial Ru", "symbol": "Ru_i", "method": "Plane-wave PAW DFT, in a supercell of 190 sites with one k-point away from Γ, Gaussian smearing of 0.01 eV and no symmetry, at 0 K and without vibrations, dispersion or spin–orbit coupling. Each charge starts from its own lowest site, structure and spin, which a search of many sites, rebonded shapes and random moves had found in r²SCAN and HSE06, without strain. HSE06 relaxed the atoms to 0.005 eV/Å without strain, and to 0.01 at each strain of the series. DD-r²SCAN and r²SCAN each moved the atoms again, without strain. Each method has its own lattice and elastic constants, and its cutoff's middle is 510 eV in HSE06, 570 eV in DD-r²SCAN and 570 eV in r²SCAN. DD-r²SCAN is a dielectric-dependent global hybrid on r²SCAN, whose 32.2% of exact exchange is the inverse of r²SCAN's optical permittivity. G₀W₀ gives only the slope of the host's gap, on r²SCAN's orbitals and lattice and among 4×4×4 k-points. Each relaxed cell was searched for lower electronic states, with an open shell's net spin held. A strained one starts from the unstrained structure and magnetic order, so another form may come lower under strain. Dipoles come from the stress less the perfect supercell's, averaged over the defect's own symmetry. Charged formation energies have Kumagai and Oba's correction, with r²SCAN's static permittivity and its slope in the strain. Their dipoles take the band edge's own slope, in place of the program's estimated offset.", "known_error": "Against measurements, and as a share of their mean size, HSE06 missed the volumes of 12 dopants in Si, Ge, GaAs and diamond by 20% on average, the pressure shifts of 16 levels in Si, Ge, GaAs and InP by 19%, and the traceless dipoles of 6 defects in Si and diamond by 26%, with every clear sign right. Most of those levels' shifts are largely the band's own. No other host was checked, and so no oxide or nitride.", "definitions": "Strain and stress are positive in tension. The conventional cell's a lies along x and its b in the plane of x and y, and tensors are listed as xx, yy, zz, yz, xz and xy. The elastic dipole is minus the formation energy's slope in the strain, with the atoms' chemical potentials fixed. The relaxation volume is that energy's slope in the pressure, where 1 Å³ is 6.24 meV/GPa. It's the crystal's change of volume at a fixed number of sites. An atom's listed neighbours are only its nearest, and may leave out bonds that are over about a tenth longer. A charged defect's values depend on where its electrons go, and have the Fermi level tied to the valence band's top unless they name the conduction band. Where a strain splits either edge, dipoles and slopes take its mean, while the series takes the highest valence state and the lowest conduction one. Under biaxial strain the crystal is a film on the named plane with a free face, and under uniaxial stress a bar along the named direction with free sides, both by linear elasticity. Slopes are for the printed orientation under each equivalent plane or direction. The series takes at each sign the one that lowers the energy most, as if the defect could turn. Each charge is oriented and turned by itself, so the difference of two charges' printed slopes needn't be a level's. The values hold only for the printed form and its copies under the host's symmetry. Any form on an unlike site or along an unlike bond wasn't strained, though it can lie close in energy and have slopes of the other sign.", "notes": ["At the charge +3 the added Ru has taken a site of Al, and the atom between the sites is the Al that it ousted.", "By the search it can also take the charge -2, 0 and +4, at which it wasn't strained.", "All the methods share a supercell and k-point that needn't have the host's symmetry. Where an unpaired electron has nearly equal orbitals to choose from, that can pick one or turn the dipole."], "host_crystal": {"space_group": "R-3c", "a_b_c_Å": {"HSE06": [4.753, 4.753, 12.98], "DD-r²SCAN": [4.719, 4.719, 12.89], "r²SCAN": [4.759, 4.759, 12.996]}, "volume_per_atom_Å3": {"HSE06": 8.46, "DD-r²SCAN": 8.29, "r²SCAN": 8.5}, "bulk_modulus_GPa": {"HSE06": 258, "DD-r²SCAN": 277, "r²SCAN": 255}, "elastic_constants_in_HSE06_GPa": {"C11": 500, "C12": 166, "C13": 121, "C14": 21, "C24": -21, "C33": 503, "C44": 150, "C56": 21, "C66": 167}, "band_gap_eV": {"HSE06": 8.17, "DD-r²SCAN": 10.51, "r²SCAN": 7.15}, "gap_under_pressure_meV_per_GPa": {"HSE06": 51.3, "DD-r²SCAN": 50.2, "r²SCAN": 49.6, "G₀W₀": 56.8}, "dipole_to_add_per_unit_charge_for_the_conduction_band_in_HSE06_eV": [17.6, 17.6, 5.3, 0.0, 0.0, 0.0]}, "states": [{"charge": 3, "net_spin_μB": 1, "structure_in_HSE06": {"point_group_within_0.04_Å": "3", "in_words": "One Ru has 6 O at 1.92 to 2.07 Å, 1 Al at 2.26 Å and 1 Al at 2.53 Å, and lies 0.33 Å from a site of Al, which in the perfect crystal has 6 neighbours at a mean 1.91 Å. One Al lies between the sites, with 6 O at 1.85 to 1.92 Å, 1 Ru at 2.26 Å and 1 Al at 2.30 Å. The host's other largest moves are Al by 0.38 Å. The largest moments, in μB, are 0.78 on Ru.", "nearest_atoms_Å": ["Ru -0.01 0.00 -1.13", "Al 0.01 0.00 1.13", "O 1.52 0.03 2.19", "O -0.80 1.28 2.19", "O -0.72 -1.34 2.19", "O 0.84 -1.39 0.12", "O 0.78 1.44 0.14", "O -1.62 -0.06 0.12", "O -0.73 1.38 -2.26", "O 1.55 -0.08 -2.28", "O -0.84 -1.34 -2.28", "Al 0.00 -0.01 3.43", "Al 0.00 -0.03 -3.66"]}, "Bader_charges_and_volumes_in_HSE06": "Ru +1.41 e and 10.4 Å³; Al +2.56 e and 2.8 Å³; the perfect host's Al +2.59 e and 3.1 Å³; the perfect host's O -1.72 e and 12.0 Å³", "elastic_dipole_eV": {"HSE06": [14.8, 14.8, 59.0, 0.0, 0.0, 0.0], "DD-r²SCAN": [15.6, 15.6, 62.1, 0.0, 0.0, 0.0], "r²SCAN": [15.6, 15.6, 59.5, 0.0, 0.0, 0.0]}, "relaxation_volume_Å3": {"HSE06": 19.0, "DD-r²SCAN": 18.6, "r²SCAN": 19.6}, "relaxation_volume_with_the_Fermi_level_at_the_conduction_band_Å3": {"HSE06": 43.6, "DD-r²SCAN": 42.7, "r²SCAN": 43.5}, "slopes_of_the_formation_energy": {"meV_per_%_of_biaxial_strain": {"(0 0 1)": {"HSE06": -11, "DD-r²SCAN": -12, "r²SCAN": -32}}, "meV_per_%_of_strain_under_uniaxial_stress": {"[1 0 0], [0 1 0], [1 1 0]": {"HSE06": -4, "DD-r²SCAN": -4, "r²SCAN": -11}}}}, {"charge": 2, "net_spin_μB": 0, "structure_in_HSE06": {"point_group_within_0.1_Å": "-3", "in_words": "One Ru lies between the sites, with 6 O at 2.04 Å, 2 Al at 2.27 Å and 6 Al at 2.85 Å. The host's other largest moves are Al by 0.34 Å and Al by 0.34 Å.", "nearest_atoms_Å": ["Ru 0.00 0.00 0.00", "O -0.91 1.45 1.11", "O 0.80 1.51 -1.11", "O -1.71 -0.06 -1.11", "O -0.80 -1.51 1.11", "O 1.71 0.06 1.11", "O 0.91 -1.45 -1.11", "Al 0.00 0.00 2.27", "Al 0.00 0.00 -2.27", "Al 0.02 2.84 0.24", "Al 2.47 1.40 -0.24", "Al -2.45 1.44 -0.24", "Al 2.45 -1.44 0.24", "Al -0.02 -2.84 -0.24", "Al -2.47 -1.40 0.24"]}, "Bader_charges_and_volumes_in_HSE06": "Ru +0.81 e and 11.2 Å³", "elastic_dipole_eV": {"HSE06": [16.2, 16.2, 40.4, 0.0, 0.0, 0.0], "DD-r²SCAN": [17.0, 17.0, 42.4, 0.0, 0.0, 0.0], "r²SCAN": [17.2, 17.2, 40.8, 0.0, 0.0, 0.0]}, "relaxation_volume_Å3": {"HSE06": 15.5, "DD-r²SCAN": 15.1, "r²SCAN": 16.0}, "relaxation_volume_with_the_Fermi_level_at_the_conduction_band_Å3": {"HSE06": 31.9, "DD-r²SCAN": 31.2, "r²SCAN": 31.9}, "slopes_of_the_formation_energy": {"meV_per_%_of_biaxial_strain": {"(0 0 1)": {"HSE06": -129, "DD-r²SCAN": -136, "r²SCAN": -151}}, "meV_per_%_of_strain_under_uniaxial_stress": {"[1 0 0], [0 1 0], [1 1 0]": {"HSE06": -45, "DD-r²SCAN": -48, "r²SCAN": -53}}}}, {"charge": 1, "net_spin_μB": 1, "structure_in_HSE06": {"point_group_within_0.04_Å": "-1", "in_words": "One Ru lies between the sites, with 4 O at 2.08 Å, 2 O at 2.23 Å, 2 Al at 2.23 Å and 6 Al at 2.83 Å. The host's other largest moves are Al by 0.32 Å and Al by 0.31 Å. The largest moments, in μB, are 0.74 on Ru, 0.10 on O and 0.10 on O.", "nearest_atoms_Å": ["Ru 0.00 0.00 0.00", "O -0.95 -1.48 -1.10", "O 0.95 1.48 1.10", "O 1.75 -0.07 -1.12", "O -1.75 0.07 1.12", "Al 0.02 -0.06 2.23", "Al -0.02 0.06 -2.23", "O -0.86 1.65 -1.23", "O 0.86 -1.65 1.23", "Al -2.44 1.41 -0.27", "Al -2.43 -1.43 0.24", "Al 2.43 1.43 -0.24", "Al 2.44 -1.41 0.27", "Al -0.02 2.83 0.21", "Al 0.02 -2.83 -0.21"]}, "Bader_charges_and_volumes_in_HSE06": "Ru +0.32 e and 12.6 Å³", "elastic_dipole_eV": {"HSE06": [19.3, 23.3, 34.3, -5.0, 2.3, -0.9], "DD-r²SCAN": [20.4, 24.6, 36.0, -5.0, 2.3, -1.0], "r²SCAN": [20.2, 24.3, 34.5, -5.2, 2.4, -0.9]}, "relaxation_volume_Å3": {"HSE06": 16.1, "DD-r²SCAN": 15.8, "r²SCAN": 16.7}, "relaxation_volume_with_the_Fermi_level_at_the_conduction_band_Å3": {"HSE06": 24.3, "DD-r²SCAN": 23.9, "r²SCAN": 24.6}, "slopes_of_the_formation_energy": {"meV_per_%_of_biaxial_strain": {"(0 0 1)": {"HSE06": -261, "DD-r²SCAN": -277, "r²SCAN": -282}}, "meV_per_%_of_strain_under_uniaxial_stress": {"[1 0 0]": {"HSE06": -75, "DD-r²SCAN": -80, "r²SCAN": -82}, "[0 1 0]": {"HSE06": -113, "DD-r²SCAN": -121, "r²SCAN": -122}, "[1 1 0]": {"HSE06": -86, "DD-r²SCAN": -91, "r²SCAN": -94}}}}], "levels": [{"transition": "(+3/+2)", "above_the_valence_band_eV": {"HSE06": 1.84, "DD-r²SCAN": 2.87, "r²SCAN": 1.13}, "growth_of_its_distance_from_the_valence_band_meV_per_GPa": {"HSE06": -22, "DD-r²SCAN": -22, "r²SCAN": -22}, "growth_of_its_distance_from_the_conduction_band_meV_per_GPa": {"HSE06": 73, "DD-r²SCAN": 72, "r²SCAN": 72}}, {"transition": "(+2/+1)", "above_the_valence_band_eV": {"HSE06": 5.38, "DD-r²SCAN": 6.45, "r²SCAN": 4.57}, "growth_of_its_distance_from_the_valence_band_meV_per_GPa": {"HSE06": 4, "DD-r²SCAN": 5, "r²SCAN": 4}, "growth_of_its_distance_from_the_conduction_band_meV_per_GPa": {"HSE06": 47, "DD-r²SCAN": 46, "r²SCAN": 46}}], "agreement_of_the_methods": "Each of the defect's volumes and slopes has 3 methods. Of the 18 that aren't close to zero, they agree on every sign, and their range is a median 6% of the largest size. They agree on the order of the charges' volumes. With r²SCAN in a supercell of 380 sites with its own shape and k-point, the relaxation volume of the charge +3 is 19.6 Å³ against 19.6, which differs by 0% of the host's volume per atom. Its dipole's components change by up to 0.3 eV and its principal values by 0.3, of at most 59.5. With r²SCAN in a supercell of 380 sites with its own shape and k-point, the relaxation volume of the charge +2 is 16.0 Å³ against 16.0, which differs by 0% of the host's volume per atom. Its dipole's components change by up to 0.5 eV and its principal values by 0.5, of at most 40.8. With r²SCAN in a supercell of 380 sites with its own shape and k-point, the relaxation volume of the charge +1 is 16.7 Å³ against 16.7, which differs by 0% of the host's volume per atom. Its dipole's components change by up to 0.3 eV and its principal values by 0.2, of at most 37.1.", "series_in_HSE06": {"hydrostatic_pressure": {"volume_change_%": [-1.5, 0.0, 1.5], "pressure_GPa": [3.99, 0.0, -3.74], "band_gap_eV": [8.369, 8.17, 7.973], "charge_+3": {"change_in_formation_energy_meV": [467, 0, -451], "the_same_at_the_conduction_band_meV": [1064, 0, -1042], "mean_distance_from_Ru_to_its_6_nearest_O_Å": [1.99, 1.997, 2.005]}, "charge_+2": {"change_in_formation_energy_meV": [380, 0, -367], "the_same_at_the_conduction_band_meV": [778, 0, -761], "mean_distance_from_Ru_to_its_6_nearest_O_Å": [2.03, 2.036, 2.043]}, "charge_+1": {"change_in_formation_energy_meV": [396, 0, -384], "the_same_at_the_conduction_band_meV": [595, 0, -580], "mean_distance_from_Ru_to_its_6_nearest_O_Å": [2.119, 2.127, 2.135]}, "(+3/+2)_above_the_valence_band_eV": [1.757, 1.928], "(+2/+1)_above_the_valence_band_eV": [5.401, 5.384, 5.368]}, "biaxial_strain_on_(0 0 1)": {"strain_%": [-2.0, -1.0, 0.0, 1.0, 2.0], "stress_GPa": [-13.01, -6.29, 0.0, 5.88, 11.37], "volume_change_per_unit_strain": 1.52, "band_gap_eV": [8.594, 8.408, 8.17, 7.843, 7.519], "rise_of_the_valence_top_beyond_its_mean_slope_meV": [222, 88, 0, -2, -6], "charge_+3": {"change_in_formation_energy_meV": [694, 276, 0, -15, -35], "the_same_at_the_conduction_band_meV": [1966, 990, 0, -996, -1988], "mean_distance_from_Ru_to_its_6_nearest_O_Å": [1.985, 1.991, 1.997, 2.003, 2.01]}, "charge_+2": {"change_in_formation_energy_meV": [711, 308, 0, -130, -262], "the_same_at_the_conduction_band_meV": [1559, 784, 0, -784, -1564], "mean_distance_from_Ru_to_its_6_nearest_O_Å": [2.022, 2.029, 2.036, 2.044, 2.051]}, "charge_+1": {"change_in_formation_energy_meV": [734, 348, 0, -264, -532], "the_same_at_the_conduction_band_meV": [1158, 585, 0, -591, -1183], "mean_distance_from_Ru_to_its_6_nearest_O_Å": [2.11, 2.118, 2.127, 2.137, 2.146]}, "(+2/+1)_above_the_valence_band_eV": [5.407, 5.423, 5.384, 5.25, 5.114]}, "uniaxial_stress_along_[1 0 0]_unless_another_is_named": {"strain_%": [-1.0, 0.0, 1.0], "stress_GPa": [-4.3, 0.0, 4.23], "volume_change_per_unit_strain": 0.53, "band_gap_eV": [8.242, 8.17, 8.053], "rise_of_the_valence_top_beyond_its_mean_slope_meV": [40, 0, 0], "charge_+3": {"change_in_formation_energy_meV": [117, 0, 0], "the_same_at_the_conduction_band_meV": [333, 0, -350], "mean_distance_from_Ru_to_its_6_nearest_O_Å": [1.995, 1.997, 1.999]}, "charge_+2": {"change_in_formation_energy_meV": [125, 0, -48], "the_same_at_the_conduction_band_meV": [269, 0, -282], "mean_distance_from_Ru_to_its_6_nearest_O_Å": [2.034, 2.036, 2.039]}, "charge_+1": {"direction": ["[1 0 0]", null, "[0 1 0]"], "change_in_formation_energy_meV": [113, 0, -117], "the_same_at_the_conduction_band_meV": [185, 0, -234], "mean_distance_from_Ru_to_its_6_nearest_O_Å": [2.124, 2.127, 2.131]}, "(+2/+1)_above_the_valence_band_eV": [5.372, 5.384, 5.315]}}, "run_times": ["HSE06 relaxation and search for lower states of the perfect supercell, in the DFT code (190 atoms): 35 s on one H200.", "HSE06 relaxation and search for lower states, in the DFT code, 3 runs (191 atoms): 28 to 50 s each on one H200.", "HSE06 relaxations and searches for lower states under strain of the perfect supercell, in the DFT code (190 atoms): 43 s on one H100.", "HSE06 relaxations and searches for lower states under strain of the perfect supercell, in the DFT code, 3 runs (190 atoms): 38 to 74 s each on one H200.", "HSE06 relaxations and searches for lower states under strain, in the DFT code, 3 runs (191 atoms): 151 to 353 s each on one H200.", "DD-r²SCAN relaxation and search for lower states of the perfect supercell, in the DFT code (190 atoms): 36 s on one H200.", "DD-r²SCAN relaxation and search for lower states, in the DFT code, 3 runs (191 atoms): 36 to 86 s each on one H200.", "r²SCAN relaxation and search for lower states of the perfect supercell, in the DFT code (190 atoms): 118 s on 8 vCPUs (AMD EPYC).", "r²SCAN relaxation and search for lower states, in the DFT code, 3 runs (191 atoms): 235 to 822 s each on 8 vCPUs (Intel Xeon).", "r²SCAN relaxation and search for lower states of the perfect supercell, in the DFT code (380 atoms): 206 s on 16 vCPUs (AMD EPYC).", "r²SCAN relaxation and search for lower states, in the DFT code, 3 runs (381 atoms): 409 to 826 s each on 16 vCPUs (AMD EPYC, Intel Xeon)."]}